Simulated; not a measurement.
{"material": "P-3m1 Bi₄GeTe₇(0001) on Pbcn BiVO₄(010)", "family": "junctions of semiconductors and insulators", "design": {"substrate": "BiVO4 Pbcn", "film": "Bi4GeTe7", "fit": 1}, "method": "Our DFT code. r²SCAN+rVV10 with PAW at 480 eV and a dipole correction, on two stoichiometric slabs that meet at one interface, in vacuum. A metal's slab is about 12 Å thick, and another's about 18 to 22 Å, or less in the densest crystals. The learned potential PET-MAD, with D3, thins the strained film, relaxes each slab's far face, and searches the placings of a few stored endings. It moves a magnetic metal, and some other magnets, only as a whole, and those thin as a usual metal does. For up to three pairs of endings, DFT then relaxes up to 6 Å on each side of the interface, with the rest of the film rigid, and the same atoms of each slab alone. The values are those of the pair with the highest work of separation less the cost of its two cuts, which is the potential's less what the bare slabs gain in DFT. Band edges are the unstrained bulk crystals' in HSE06, plus spin–orbit shifts from r²SCAN in VASP where an element is as heavy as Cu (in a magnet, only with Se, Br, Te or I). They are lined up by the atoms' potentials in each slab's middle, and followed to the interface along any field there. Where a metal's carriers enter r²SCAN's own bands, they are read just behind the relaxed atoms. The crystals were relaxed once beforehand in VASP's r²SCAN+rVV10, and PET-MAD ranked their faces.", "check_against_measurements": {"summary": "The valence offsets were compared with published measurements on 103 pairs, whatever face was measured, and the conduction offsets on 40, many of them derived from measured gaps. They were 0.91 and 0.93 eV off (root mean square). Half of the valence offsets were within 0.38 eV, but 19 missed by over 1 eV, and the worst by 3.9 eV. Sorted afterwards, those with a face that is said to be made neutral by a partly filled plane, or with a warning of a field, did no better than predicting no change, and those with a gap of over 6 eV were about 1.2 eV off. The work and the dipole are unchecked. About a fifth of the library was added after this comparison: most of its magnets, ordered alloys and semimetals, every crystal of over 24 atoms, and those with Pr, Nd or a noble gas.", "properties": {"valence offset": {"bar": "missed, with a mean error in a change of 0.92 eV, against a bar of 0.35 and 1.76 for predicting no change", "least_change_taken_as_resolved": "0.95 eV"}, "conduction offset": {"bar": "missed, with a mean error in a change of 0.70 eV, against a bar of 0.35 and 1.42 for predicting no change", "least_change_taken_as_resolved": "0.95 eV"}}}, "no_result": "The band edges of bulk Bi₄GeTe₇ couldn't be calculated, so no DFT was run on the interface. The electrons did not reach self-consistency.", "run_times": ["r²SCAN+rVV10 potentials and edges of a bulk crystal in our DFT code, 2 runs (12 to 24 atoms): 7 to 9 s each on 16 vCPUs (AMD EPYC).", "HSE06 band edges of a bulk crystal in our DFT code (24 atoms): 12 s on 60 vCPUs (AMD EPYC).", "HSE06 band edges of a bulk crystal in our DFT code (12 atoms): 29 s on 16 vCPUs (AMD EPYC).", "structure search with the learned potential PET-MAD and D3 (204 atoms): 431 s on 16 vCPUs (AMD EPYC)."]}